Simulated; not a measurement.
{"formula": "Ca3Al5", "space_group": "Cmcm", "property": "orbital make-up of the electronic states", "method": {"name": "r²SCAN, with Löwdin's projections of the states", "program": "our DFT code", "known_error": "In our tests on 61 crystals, our DFT code and VASP agreed within 0.05 eV on a centre and 1 point on a share nine times in ten, but another choice of orbitals often changes a share by 10 to 60% of itself, and typically moves a centre by 0.1 eV, or by 0.3 for an early metal's d and 0.7 for a metal's p."}, "notes": ["Our DFT code projects the states on free atoms' orbitals, made orthogonal by Löwdin's method, and our own script averages over energy, so counts and shares are approximate.", "A shell's centre is the mean energy of the middle 80% of its filled states, over all its element's atoms, and its marks are the means around their 10% and 90% points. Its count includes its share of the bonds, so a formally empty shell has one too.", "Energies are from the Fermi level, and states are counted down to −17 eV. A shell may have gaps between its marks, so its centre is a mean and needn't be a level. Weight in a distant band can pull a mark far out, and the centre too.", "Densities of states are of both spins, and are converged to about 5%, except beside narrow peaks and in dips. Those at the Fermi level are averaged over about 0.1 eV, so beside a steep edge they take in its tail.", "The rest of the states lies in shells that aren't named, such as most elements' outer s, or in no orbital, as between the atoms. Most metals' empty p shells aren't projected on, so their neighbours' counts and shares take in part of that weight.", "The empty d shell of Ca is projected on for the shares, and not for the counts.", "The d shell of Ca is wide enough to take in part of the neighbours' states, so its weight at the Fermi level can be too high."], "values": {"filled_shells": {"Al 3p": {"electrons_per_atom": 2.7, "centre_eV": -2.32, "lower_mark_eV": -5.8, "upper_mark_eV": -0.5}}, "states_at_the_fermi_level_per_eV_per_atom": 0.28, "mean_states_per_eV_per_atom_in_ranges_from_the_fermi_level": {"−1.5 to 0 eV": 0.51, "−0.3 to 0 eV": 0.33, "0 to 0.3 eV": 0.27, "0 to 1.5 eV": 0.5}, "shares_at_the_fermi_level_percent": {"Al 3p": 56, "Ca 3d": 33, "the rest": 11}, "states_at_the_fermi_level_per_eV_per_atom_of_its_element": {"Ca 3d": 0.25, "Al 3p": 0.25}}, "structure": {"cell": {"a": 4.567, "b": 11.009, "c": 15.276}, "sites": [["Ca", "4c", 0, 0.1304, 0.25], ["Ca", "8f", 0, 0.4124, 0.1098], ["Al", "4c", 0, 0.8336, 0.25], ["Al", "8f", 0, 0.1142, 0.0349], ["Al", "8f", 0, 0.2907, 0.5975]], "relaxed_in": "r²SCAN", "starting_structure": "a guess, made by putting other elements into another crystal's structure, and relaxing or resizing it with learned potentials"}, "ground_state": {"method": "r²SCAN", "program": "our DFT code", "energy_above_hull_meV_per_atom": 25, "magnetic_order": "none"}, "notes_on_the_results": {"notes": ["Within 1.5 eV of the Fermi level the density of states, per eV and atom and averaged over about 0.1 eV, is highest (0.70) at +0.80 eV. Within 1.5 eV of the Fermi level it is lowest (0.26) at +0.15 eV."]}, "run_times": {"this_property": ["Our DFT code, r²SCAN single point with density of states, 2 runs (16 atoms, 243 k-points, 1,280-point k-mesh for the density of states): 41 to 46 s each on 16 vCPUs (AMD EPYC).", "Of these, the runs added for the analysis of the shells (methods run: r²SCAN) used 12 vCPU-minutes.", "Of these, the runs added for the analysis of the Fermi level (methods run: r²SCAN) used 11 vCPU-minutes.", "A calculation may also rest on runs that weren't added for it."]}}